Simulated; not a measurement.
{"series": "Pairs of Te on a site of Si with a defect on a site of Si in silicon, at the charge +2", "what_changes": "the partner", "about": "These values are gathered from the members' own records, and the series may have further members that aren't given here. A pair of members is compared in the methods that have both. The methods disagree on it if two put it in opposite orders, each by more than any stated margin, and it's otherwise too close to tell if one is within that margin. Signs are counted likewise. A percentage is null where the mean size is within the margin. Agreement between methods doesn't show that they're right.", "quantities": [{"quantity": "the relaxation volume with the Fermi level tied to the conduction band's edge, in Å³", "methods_and_checks": ["Plane-wave PAW DFT, from supercells' stresses, with each method on its own lattice. Against measurements, and as a share of their mean size, HSE06 missed the volumes of 12 dopants in Si, Ge, GaAs and diamond by 20% on average, the pressure shifts of 16 levels in Si, Ge, GaAs and InP by 19%, and the traceless dipoles of 6 defects in Si and diamond by 26%, with every clear sign right. Most of those levels' shifts are largely the band's own. No other host was checked, and so no oxide or nitride."], "members": [{"member": "As on a site of Si", "note": "In the search this pair lay above its separated parts at every Fermi level, so it isn't bound, and would last only while they can't move.", "HSE06": 11.6, "DD-r²SCAN": 12.0, "r²SCAN": 12.1}, {"member": "Pt on a site of Si", "HSE06": 5.5, "DD-r²SCAN": 6.1, "r²SCAN": 6.3}, {"member": "S on a site of Si", "HSE06": 7.5, "DD-r²SCAN": 8.0, "r²SCAN": 8.1}, {"member": "Sb on a site of Si", "note": "In the search this pair lay above its separated parts at every Fermi level, so it isn't bound, and would last only while they can't move.", "HSE06": 19.5, "DD-r²SCAN": 20.2, "r²SCAN": 20.3}, {"member": "Se on a site of Si", "HSE06": 12.5, "DD-r²SCAN": 13.2, "r²SCAN": 13.4}, {"member": "Sn on a site of Si", "HSE06": 19.0, "DD-r²SCAN": 19.4, "r²SCAN": 19.7}, {"member": "Te on a site of Si", "HSE06": 20.3, "DD-r²SCAN": 21.2, "r²SCAN": 21.3}], "agreement": {"margin": 0.7, "all methods": {"on_each_member's_sign": {"agree": 7, "disagree": 0}, "on_each_pair's_order": {"agree": 20, "disagree": 0, "too_close_to_tell": 1}}, "DD-r²SCAN against HSE06": {"on_each_member's_sign": {"agree": 7, "disagree": 0}, "on_each_pair's_order": {"agree": 20, "disagree": 0, "too_close_to_tell": 1}, "mean_difference": 0.6, "mean_absolute_difference_as_percent_of_the_mean_size": 4.4, "mean_absolute_difference_in_changes_between_members_as_percent_of_their_mean_size": 3.0}, "r²SCAN against HSE06": {"on_each_member's_sign": {"agree": 7, "disagree": 0}, "on_each_pair's_order": {"agree": 20, "disagree": 0, "too_close_to_tell": 1}, "mean_difference": 0.757, "mean_absolute_difference_as_percent_of_the_mean_size": 5.5, "mean_absolute_difference_in_changes_between_members_as_percent_of_their_mean_size": 2.9}}}]}